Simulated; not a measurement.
{"property": "local vibrational modes of a defect", "host": "wurtzite GaN", "formula": "GaN", "defect": "F on a site of N paired with an interstitial H", "symbol": "F_N–H_i", "charge": "+1", "space_group_of_the_host": "P6_3mc", "series": ["Local modes of an interstitial H paired with another defect, in wurtzite GaN", "Local modes of F_N–H_i in wurtzite GaN, by charge", "Local modes of F_N–H_i(+1) across hosts"], "method": "Every value is calculated by DFT, and not measured, in the plane-wave PAW program VASP 6.6.1, and is in the meta-GGA r²SCAN unless it's under another method's name. The cell has 156 sites, on the lattice of r²SCAN in our DFT code, with one mean-value k-point, a cutoff of 500 eV and the PAW files F_GW_new, Ga_d_GW, H_GW and N_GW_new. Its charge has a uniform background, and its forces no correction for that. Each run began with a rough one in PBEsol, from neutral atoms, whose mismatch in charge can set off a BRMIX warning there. The form and spin that it starts from were the lowest at this charge in HSE06, in a search of many sites, shapes and spins in our DFT code, on an earlier build, in which this charge is stable for some Fermi levels. That leaves out states whose carrier spreads into the host's bands. Such a search misses a lower form in about 4% of cases. r²SCAN relaxed that start, and moved each light atom (H#2 and F#1) by ±0.02 Å along three axes. The other force constants began as the perfect supercell's in r²SCAN, with guessed springs for new bonds. Those that a local mode needs were then calculated, by further moves along it, until at least 95% of it lay along calculated moves. That analysis is by our own code. To compare methods, r²SCAN, the screened hybrid HSE06 and the GGAs PBEsol and RPBE were each set to relax the defect in a cell of 72 sites with one k-point, and to move it there along the highest of those modes, up to three (only the highest of a degenerate set), allowing for a small change in their shape. All keep that one lattice. Each method's own would change its values. There is no dispersion term, spin–orbit coupling, temperature or zero-point expansion of the lattice.", "lab_check": "For modes of H, r²SCAN passed a check against 43 measured lines, mostly stretches, in Si, Ge, III–V and II–VI compounds and oxides. Taking the anharmonic fundamental where one is given, it was 3.3% off on average and 12% at worst, and its changes between defects in one host were 15% off, with the right sign in all 61 that were over 3%. Ten of those stretches have only a harmonic value, which was 5% too high on average. With the same anharmonic shifts, HSE06 was about 4% off (mostly too high), PBEsol 6% (mostly too low) and RPBE 3%. For modes of heavier atoms, r²SCAN passed a check against 45 measured lines in semiconductors, with none in an oxide. It found no mode for one. Its harmonic values of the rest were 2.0% off on average and 9% at worst, and its changes between defects in one host were 8% off, with the right sign in 269 of the 270 that were over 3%. HSE06 was about 2% off, and PBEsol and RPBE 3 to 4% too low. Over both H and heavier atoms, 45 isotope shifts were 4.6% off. Most of the measured lines were read in abstracts, reviews and tables, and no mode in a gap of the host's bands was among them.", "known_error": "Most defects' modes in such crystals differ by under 3% between this cell and a smaller one. But among those for which the smaller was given up, as here, they differed by up to 15%, and no cell larger than this one was tried. Harder PAW files at 950 eV changed 115 defects' modes by 0.5% on average and 7% at most. Moving every atom changed three defects' by at most 0.2%. A mode near a band's edge can count as local in one cell and not in another, and one can be missed if it's weakly localised, above all in a gap, or if it lies mostly on a displaced neighbour. Under 1,000 cm⁻¹ HSE06's values, which come from its forces, are now and then rough. ", "definitions": "A local mode here lies outside the perfect crystal's phonon bands (over 1% above their top, or in a gap and 2.5% clear of them), and has at least 30% of its kinetic energy on the light atoms and their neighbours. The defect's other atoms may have modes of their own, which are given apart, and only where they were calculated and lie over 2% above the bands. The point group is that of the atoms within about 3 Å of the defect, to 0.05 Å. Modes that it makes degenerate are given as one, at their mean, since the cell's shape and its k-points can split them, and can lower the point group too. Wavenumbers are harmonic unless they're called anharmonic, and are for each element's commonest isotope. Whether a mode shows in infrared absorption or Raman scattering isn't calculated. A light atom's force constants and own wavenumbers are with every other atom held, along its three principal axes, and aren't lines of a spectrum. Its quartiles are those of the wavenumbers among which its kinetic energy along that axis is shared once all atoms move. Inside the host's bands these are rough, since they rest mostly on the perfect crystal's force constants, and are no sharp lines. A small v is a vacancy.", "notes": ["A smaller cell, of 72 sites, was tried first and given up. A light atom's bond came out 0.7% off the search's."], "structure_in_r²SCAN": {"shape": "One F lies 0.77 Å from a 4-fold site of N, with 3 Ga at 1.93 to 2.47 Å and 1 H at 1.97 Å. One H lies between the sites, with 2 Ga at 1.64 to 1.70 Å and 1 F at 1.97 Å. Those two atoms are 1.97 Å apart.", "point_group": "C1", "atoms_Å": {"F#1": "0.000 0.000 0.000", "H#2": "1.235 -1.040 1.136", "Ga#3": "0.489 -2.499 1.189", "Ga#4": "2.133 0.406 1.168", "Ga#5": "-1.460 0.587 1.122", "Ga#6": "0.340 -0.460 -1.860", "N#7": "0.379 -2.386 3.108", "N#8": "2.036 -3.339 0.425"}, "largest_force_left_eV/Å": 0.002}, "electrons_in_r²SCAN": {"net_spin_μB": 0, "least_gap_within_one_spin_at_the_k_point_eV": 3.19, "energies_of_other_net_spins_above_it_unrelaxed_with_72_sites_and_one_k_point_eV": {"2 μB": 3.53}}, "top_of_the_host's_phonon_bands_in_r²SCAN": "742 cm⁻¹, from the force constants of a perfect cell of 156 sites. Those lack the long-range field of the longest longitudinal optical waves, which may lie higher, or in a gap. Without that field a gap among the optical bands can also close, and a mode in it then isn't listed.", "local_modes": [{"r²SCAN_wavenumber_cm⁻¹": 1894, "degeneracy": 1, "lies": "155% above the host's phonon bands", "shares_of_its_kinetic_energy": {"H#2": 0.99}, "moves_for_a_longest_of_1": {"H#2": "0.41 0.91 -0.07"}, "changes_of_bonds_with_those_moves": {"H#2–Ga#3": 1.0, "H#2–Ga#4": -0.99, "F#1–H#2": -0.26}, "direction_of_H#2's_move": "86° from the c axis", "isotopes_in_r²SCAN": [{"change": "D in place of H at H#2", "wavenumber_cm⁻¹": 1350, "shift_cm⁻¹": -544.4, "ratio_of_H's_to_D's": 1.403}], "by_method_with_72_sites_and_one_k_point_cm⁻¹": {"r²SCAN": 1910, "HSE06": 1859, "PBEsol": 1846, "RPBE": 1914}, "methods'_range_as_%_of_their_mean": 3.6}, {"r²SCAN_wavenumber_cm⁻¹": 1053, "degeneracy": 1, "lies": "42% above the host's phonon bands", "shares_of_its_kinetic_energy": {"H#2": 0.93, "F#1": 0.05}, "moves_for_a_longest_of_1": {"F#1": "-0.03 0.03 -0.03", "H#2": "0.77 -0.31 0.55"}, "changes_of_bonds_with_those_moves": {"H#2–Ga#4": -0.15, "F#1–H#2": 1.02}, "direction_of_H#2's_move": "57° from the c axis", "isotopes_in_r²SCAN": [{"change": "D in place of H at H#2", "wavenumber_cm⁻¹": 781, "shift_cm⁻¹": -272.3, "ratio_of_H's_to_D's": 1.349}], "by_method_with_72_sites_and_one_k_point_cm⁻¹": {"r²SCAN": 1050, "HSE06": 1032, "PBEsol": 958, "RPBE": 982}, "methods'_range_as_%_of_their_mean": 9.2}, {"r²SCAN_wavenumber_cm⁻¹": 827, "degeneracy": 1, "lies": "11% above the host's phonon bands", "shares_of_its_kinetic_energy": {"H#2": 0.69, "N#8": 0.09, "N#7": 0.08}, "moves_for_a_longest_of_1": {"H#2": "-0.48 0.28 0.83", "N#7": "0.03 0.06 -0.07", "N#8": "0.02 -0.09 0.00"}, "direction_of_H#2's_move": "34° from the c axis", "isotopes_in_r²SCAN": [{"change": "D in place of H at H#2", "no_value": "It then mixes with other modes, or no longer counts as local."}], "by_method_with_72_sites_and_one_k_point_cm⁻¹": {"r²SCAN": 832, "HSE06": 822, "PBEsol": 767, "RPBE": 796}, "methods'_range_as_%_of_their_mean": 8.1}, {"r²SCAN_wavenumber_cm⁻¹": 430, "degeneracy": 1, "lies": "in the gap between the host's phonon bands, from 342 to 538 cm⁻¹", "shares_of_its_kinetic_energy": {"F#1": 0.75, "Ga#5": 0.07, "Ga#6": 0.05, "H#2": 0.02}, "moves_for_a_longest_of_1": {"F#1": "0.51 -0.31 -0.80", "H#2": "-0.36 0.21 0.65", "Ga#5": "-0.12 0.06 0.08", "Ga#6": "-0.02 0.01 0.13", "N#7": "-0.01 -0.04 0.05", "N#8": "-0.01 0.07 -0.01"}, "changes_of_bonds_with_those_moves": {"F#1–Ga#5": 1.1, "F#1–Ga#6": -1.06}, "direction_of_F#1's_move": "37° from the c axis", "isotopes_in_r²SCAN": [{"change": "D in place of H at H#2", "wavenumber_cm⁻¹": 420, "shift_cm⁻¹": -10.7, "ratio_of_H's_to_D's": 1.025}]}], "light_atoms_in_r²SCAN": [{"atom": "H#2", "neighbours_Å": {"Ga#3": 1.639, "Ga#4": 1.703, "F#1": 1.974}, "principal_axes": [{"axis": "-0.41 -0.91 0.07", "force_constant_eV/Å²": 13.1, "own_wavenumber_cm⁻¹": 1882, "quartiles_cm⁻¹": [1890, 1890, 1890]}, {"axis": "-0.77 0.31 -0.55", "force_constant_eV/Å²": 3.86, "own_wavenumber_cm⁻¹": 1020, "quartiles_cm⁻¹": [1050, 1050, 1050]}, {"axis": "-0.48 0.28 0.83", "force_constant_eV/Å²": 2.11, "own_wavenumber_cm⁻¹": 754, "quartiles_cm⁻¹": [610, 830, 830]}], "harmonic_zero_point_energy_saved_by_D_meV": 65}, {"atom": "F#1", "neighbours_Å": {"Ga#5": 1.932, "Ga#6": 1.946, "H#2": 1.974}, "principal_axes": [{"axis": "-0.50 0.32 0.80", "force_constant_eV/Å²": 13.4, "own_wavenumber_cm⁻¹": 438, "quartiles_cm⁻¹": [430, 430, 430]}, {"axis": "-0.69 0.41 -0.60", "force_constant_eV/Å²": 9.62, "own_wavenumber_cm⁻¹": 371, "quartiles_cm⁻¹": [260, 270, 310]}, {"axis": "0.52 0.85 -0.02", "force_constant_eV/Å²": 1.24, "own_wavenumber_cm⁻¹": 133, "quartiles_cm⁻¹": [50, 50, 110]}]}], "bonds_by_method_with_72_sites_and_one_k_point_Å": {"mean from H#2 to Ga#3 and Ga#4": {"r²SCAN": 1.668, "HSE06": 1.679, "PBEsol": 1.679, "RPBE": 1.666}, "mean from F#1 to Ga#5 and Ga#6": {"r²SCAN": 1.938, "HSE06": 1.94, "PBEsol": 1.95, "RPBE": 1.965}}, "host_crystal": {"primitive_cell_Å": ["3.1839 0.0000 0.0000", "-1.5920 2.7574 0.0000", "0.0000 0.0000 5.1846"], "supercell_matrices": {"156 sites": [[3, -1, 1], [-2, -3, 2], [1, -2, -2]], "72 sites": [[-2, 1, 1], [2, -1, 1], [3, 3, 1]]}}, "run_times": ["r²SCAN relaxation, force constants and local modes, in VASP, in the small cell (73 atoms): 2,871 s on 16 vCPUs (AMD EPYC).", "r²SCAN relaxation, force constants and local modes, in VASP, in the main cell (157 atoms): 5,621 s on 32 vCPUs (Intel Xeon).", "r²SCAN relaxation and displacements, in VASP, in the small cell (73 atoms): 1,376 s on 16 vCPUs (AMD EPYC).", "HSE06 relaxation and displacements, in VASP, in the small cell (73 atoms): 2,587 s on 32 vCPUs (AMD EPYC).", "PBEsol relaxation and displacements, in VASP, in the small cell (73 atoms): 554 s on 16 vCPUs (AMD EPYC).", "RPBE relaxation and displacements, in VASP, in the small cell (73 atoms): 546 s on 16 vCPUs (AMD EPYC).", "r²SCAN single point at another spin, in VASP, in the small cell (73 atoms): 288 s on 16 vCPUs (AMD EPYC)."]}